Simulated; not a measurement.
{"property": "energy of slip along a plane", "host": "GeO2", "host_structure": "rutile-type", "slip": "slip by [0 0 1] on (1 1 0)", "series": ["The slip by [0 0 1] on (1 1 0) in rutile-type crystals", "Slip in rutile-type GeO2"], "definition": "It's the generalised stacking-fault energy: the excess over the perfect crystal, for each unit of area, as the crystal above a plane slips on that below. Its highest value is the unstable fault energy, and isn't a dislocation's Peierls barrier. On the straight path the atoms and the cell relax only along the normal. Its second half mirrors its first. On the free path they also relax sideways, at right angles to the vector. No atom relaxes along the vector, and the plane keeps its smallest cell, so a lower route may exist. This slip was chosen for its wide gap and short vector, and needn't be one that the crystal uses. Where the plane has unlike gaps between its layers of atoms, the curve is for one of them, which the structure shows.", "method": "r²SCAN, with plane waves and PAW, in a leaning periodic cell of 42 atoms with no vacuum, and one slip plane in its 22 Å. The learned potential PET-MAD mapped 121 shifts, up to 1.0 Å to either side of the straight path, in each of 2 gaps between atomic planes, and chose the gap. Its lowest route gave the free path's starts. The plane waves faded out smoothly about a cutoff of 540 eV, with Gaussian smearing of 0.05 eV, and energies are taken to zero width. It was relaxed on 9×5×1 (generalised) k-points, and its energy is on 16×8×2 (generalised). The DFT code's search for lower electronic states ran on each final structure, and included magnetic ones. HSE06, PBEsol and LDA repeated the highest points as single points on r²SCAN's structures, at 510, 510 and 510 eV. The structures were scaled by 1.004 for PBEsol and 0.995 for LDA, which brings the pure host to that functional's own volume. HSE06 took the coarser mesh, and its energies add r²SCAN's change from that to the finer one. There is no spin–orbit coupling, and no vibration or temperature. Neighbours are listed out to 2.29 Å, or to 1.22 times the nearest one's distance if that is more.", "known_errors": "The energy of slip hasn't been checked against measurements. Cells half as long again moved six curves' tops by 0.3% on average. A search on a wider grid, with about four times the points, found no lower unbroken path for any of 20 curves drawn at random.", "geometry_r2SCAN": {"vector_in_the_printed_cells_ang": [-2.87, 0.0, 0.0], "its_length_ang": 2.87, "gap_between_the_atomic_planes_ang": 0.7}, "straight_path": {"highest_energy_mJ_per_m2": {"r2SCAN": 2160, "HSE06": 2102, "PBEsol": 2003, "LDA": 2286}, "agreement": "The methods agree on the sign. They span 283, or 13% of their mean size.", "its_share_of_the_vector": 0.5, "steepest_slope_r2SCAN_GPa": 33.07, "curve_r2SCAN": {"share_of_the_vector": [0.1, 0.2, 0.3, 0.4, 0.5], "energy_mJ_per_m2": [307, 1119, 1892, 2112, 2160], "restoring_stress_GPa": [20.85, 33.07, 14.69, 3.6, 0.0], "expansion_along_the_normal_ang": [0.02, 0.09, 0.49, 0.84, 0.94], "gap_on_the_mesh_eV": [2.75, 2.51, 2.19, 2.14, 2.08], "shortest_distance_across_the_plane_ang": ["Ge–O 1.94", "O–Ge 2.08", "Ge–O 2.60", "O–O 2.91", "O–O 2.96"]}, "at_the_highest_point_r2SCAN": {"on_the_coarser_mesh_mJ_per_m2": 2160, "nearest_inequivalent_atoms": [{"element": "O", "height_ang": -3.96, "neighbours_ang": "1 Ge at 1.815, 2 Ge at 1.895", "bader_charge_e": -1.32}, {"element": "O", "height_ang": -3.21, "neighbours_ang": "1 Ge at 1.869, 2 Ge at 1.964", "bader_charge_e": -1.31}, {"element": "Ge", "height_ang": -2.15, "neighbours_ang": "1 O at 1.815, 4 O at 1.888", "bader_charge_e": 2.51}, {"element": "O", "height_ang": -1.95, "neighbours_ang": "2 Ge at 1.888, 1 Ge at 1.911", "bader_charge_e": -1.25}, {"element": "Ge", "height_ang": -1.86, "neighbours_ang": "2 O at 1.811, 2 O at 1.911, 2 O at 1.964", "bader_charge_e": 2.58}, {"element": "O", "height_ang": -0.76, "neighbours_ang": "2 Ge at 1.811", "bader_charge_e": -1.27}], "cell_ang": [[2.87, 0.0, 0.0], [0.0, 6.239, 0.0], [-1.435, -3.119, 22.771]], "atoms_ang": ["O 0.000 0.000 -0.177", "Ge 0.000 3.119 1.001", "Ge 1.435 0.000 1.048", "O 1.435 1.910 1.023", "O 1.435 4.329 1.023", "O 0.000 0.000 2.255", "O 0.000 3.119 2.917", "Ge 0.000 0.000 4.217", "Ge 1.435 3.119 4.089", "O 1.435 5.029 4.150", "O 1.435 1.210 4.150", "O 0.000 3.119 5.327", "O 0.000 0.000 6.086", "Ge 0.000 3.119 7.143", "Ge 1.435 0.000 7.427", "O 1.435 1.910 7.346", "O 1.435 4.329 7.346", "O 0.000 0.000 8.532", "O 1.435 3.119 10.051", "Ge 1.435 0.000 11.440", "Ge 0.000 3.119 11.156", "O 0.000 -1.210 11.237", "O 0.000 1.210 11.237", "O 1.435 3.119 12.497", "O 1.435 0.000 13.256", "Ge 1.435 3.119 14.366", "Ge 0.000 0.000 14.494", "O 0.000 1.910 14.433", "O 0.000 -1.910 14.433", "O 1.435 0.000 15.666", "O 1.435 3.119 16.328", "Ge 1.435 0.000 17.582", "Ge 0.000 3.119 17.535", "O 0.000 -1.210 17.560", "O 0.000 1.210 17.560", "O 1.435 3.119 18.760", "O 1.435 0.000 19.473", "Ge 1.435 3.119 20.677", "Ge 0.000 0.000 20.677", "O 0.000 1.910 20.677", "O 0.000 -1.910 20.677", "O 1.435 0.000 21.882"]}}, "free_path": {"highest_energy_mJ_per_m2": {"r2SCAN": 2014, "HSE06": 1913, "PBEsol": 1865, "LDA": 2172}, "agreement": "The methods agree on the sign. They span 307, or 15% of their mean size.", "its_share_of_the_vector": 0.5, "curve_r2SCAN": {"share_of_the_vector": [0.1, 0.2, 0.3, 0.4, 0.5, 0.6, 0.7, 0.8, 0.9], "energy_mJ_per_m2": [307, 1119, 1816, 1977, 2014, 1977, 1816, 1119, 307], "restoring_stress_GPa": [20.85, 32.92, 10.51, 2.75, 0.0, -2.75, -10.51, -32.92, -20.85], "expansion_along_the_normal_ang": [0.02, 0.1, 0.62, 0.94, 1.02, 0.94, 0.62, 0.1, 0.02], "move_to_the_side_ang": [0.0, 0.0, 0.0, 0.0, 0.01, 0.0, 0.0, 0.0, 0.0], "gap_on_the_mesh_eV": [2.75, 2.51, 2.33, 2.34, 2.35, 2.34, 2.33, 2.51, 2.75], "shortest_distance_across_the_plane_ang": ["Ge–O 1.94", "O–Ge 2.08", "O–Ge 2.73", "O–O 2.95", "O–O 3.00", "O–O 2.95", "O–Ge 2.73", "O–Ge 2.08", "Ge–O 1.94"]}, "at_the_highest_point_r2SCAN": {"on_the_coarser_mesh_mJ_per_m2": 2014, "nearest_inequivalent_atoms": [{"element": "O", "height_ang": -3.25, "neighbours_ang": "1 Ge at 1.871, 2 Ge at 1.966", "bader_charge_e": -1.3}, {"element": "Ge", "height_ang": -2.19, "neighbours_ang": "1 O at 1.815, 4 O at 1.862", "bader_charge_e": 2.54}, {"element": "Ge", "height_ang": -1.9, "neighbours_ang": "2 O at 1.806, 2 O at 1.956, 2 O at 1.966", "bader_charge_e": 2.56}, {"element": "O", "height_ang": -0.81, "neighbours_ang": "2 Ge at 1.806", "bader_charge_e": -1.26}, {"element": "O", "height_ang": 1.96, "neighbours_ang": "2 Ge at 1.862, 1 Ge at 1.956", "bader_charge_e": -1.26}, {"element": "Ge", "height_ang": 2.2, "neighbours_ang": "1 O at 1.815, 4 O at 1.862", "bader_charge_e": 2.54}], "cell_ang": [[2.87, 0.0, 0.0], [0.0, 6.239, 0.0], [-1.435, -3.13, 22.855]], "atoms_ang": ["O 0.000 0.007 -0.218", "Ge 0.000 3.126 0.960", "Ge 1.435 0.007 1.006", "O 1.435 1.920 0.980", "O 1.435 4.333 0.980", "O 0.000 0.007 2.215", "O 0.000 3.127 2.872", "Ge 0.000 0.007 4.174", "Ge 1.435 3.127 4.046", "O 1.435 5.024 4.110", "O 1.435 1.230 4.109", "O 0.000 3.126 5.282", "O 0.000 0.008 6.044", "Ge 0.000 3.127 7.097", "Ge 1.435 0.008 7.388", "O 1.435 1.962 7.326", "O 1.435 4.292 7.325", "O 0.000 0.007 8.485", "O 1.435 3.117 10.098", "Ge 1.435 -0.002 11.487", "Ge 0.000 3.117 11.195", "O 0.000 -1.166 11.256", "O 0.000 1.163 11.260", "O 1.435 3.119 12.539", "O 1.435 -0.004 13.301", "Ge 1.435 3.117 14.410", "Ge 0.000 -0.003 14.538", "O 0.000 1.894 14.473", "O 0.000 -1.900 14.475", "O 1.435 -0.002 15.712", "O 1.435 3.116 16.368", "Ge 1.435 -0.003 17.624", "Ge 0.000 3.116 17.578", "O 0.000 -1.210 17.603", "O 0.000 1.203 17.604", "O 1.435 3.116 18.802", "O 1.435 -0.004 19.515", "Ge 1.435 3.116 20.719", "Ge 0.000 -0.004 20.719", "O 0.000 1.904 20.719", "O 0.000 -1.912 20.720", "O 1.435 -0.004 21.924"]}}, "perfect_crystal_r2SCAN": {"space_group": "P4_2/mnm (136)", "unstrained_cell_to_which_the_indices_refer": {"a_ang": 4.412, "b_ang": 4.412, "c_ang": 2.87, "alpha": 90.0, "beta": 90.0, "gamma": 90.0}, "bulk_modulus_at_fixed_shape_and_sites_GPa": 269, "unstrained_gap_eV": 2.5, "atoms": [{"element": "O", "neighbours_ang": "2 Ge at 1.877, 1 Ge at 1.910", "bader_charge_e": -1.31}, {"element": "Ge", "neighbours_ang": "4 O at 1.877, 2 O at 1.910", "bader_charge_e": 2.61}]}, "run_times": ["r²SCAN relaxation of the perfect crystal, in the DFT code (6 atoms): 18 s on 8 vCPUs (AMD EPYC).", "a search of paths of slip on the learned potential PET-MAD (24 atoms): 69 s on 16 vCPUs (Intel Xeon).", "r²SCAN single points of the perfect crystal, in the DFT code (42 atoms): 118 s on 8 vCPUs (AMD EPYC).", "r²SCAN relaxations and single points along a slip, in the DFT code, 14 runs (42 atoms): 177 to 665 s each on 16 vCPUs (AMD EPYC, Intel Xeon).", "HSE06 single points on r²SCAN's structures, in the DFT code (42 atoms): 789 s on 16 vCPUs (AMD EPYC).", "PBEsol search for the perfect crystal's volume, in the DFT code (6 atoms): 11 s on 8 vCPUs (Intel Xeon).", "PBEsol single points on r²SCAN's structures, in the DFT code (42 atoms): 167 s on 16 vCPUs (AMD EPYC).", "LDA search for the perfect crystal's volume, in the DFT code (6 atoms): 11 s on 8 vCPUs (Intel Xeon).", "LDA single points on r²SCAN's structures, in the DFT code (42 atoms): 181 s on 16 vCPUs (AMD EPYC)."]}